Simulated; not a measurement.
{"material": "P6₃/mmc Ti₂AlC(0001) on C2/m As₂Te₃(100)", "family": "metals on semiconductors and insulators", "design": {"substrate": "As2Te3", "film": "Ti2AlC", "fit": 1}, "method": "One abrupt interface between two stoichiometric slabs in vacuum, at 0 K, with the film strained to the substrate. Indices are on the axes of each space group's standard setting. Each crystal was relaxed beforehand in r²SCAN+rVV10 in VASP. The learned potential PET-MAD ranked its faces and endings, and with D3 chose the arrangement, and but for magnetic metals and some other magnets set the film's thinning and inner displacements and each slab's far face, which DFT holds as they are. r²SCAN+rVV10 in our DFT code (PAW, 480 eV, dipole correction) relaxed up to 6 Å on each side of the interface, and the same atoms of each slab alone, for up to three pairs of endings. The values are those of the pair with the highest work of separation less the cost of its two cuts, which is the potential's less what the bare slabs gain in DFT. Band edges are those of the unstrained bulk crystals in HSE06, plus any spin–orbit shift from r²SCAN in VASP, lined up by the atoms' potentials in each slab's middle, and followed to the interface along any field there.", "check_against_measurements": {"summary": "The barriers were compared with published measurements on 249 pairs, whatever face was measured and with a pair's two barriers related by its measured gap, and were 0.45 eV off for electrons and 0.53 for holes (root mean square), with the largest misses on wide gaps. Their differences between two substrates under one metal beat predicting none, though for electrons only narrowly without the gaps of over 5 eV, but those between two metals on one substrate didn't: they were 0.44 eV off against 0.38, though 70% of those measured at 0.2 eV or more had the right sign. The works were compared with those of 62 pairs, mostly from liquid drops on ceramics or glass and then raised by 28% (the median by which the solid metals' calculated surface energies exceed their liquids' measured surface tensions), and were 0.76 J/m² too high on average, most of all on nitrides, SiC and diamond, and their differences were worse than predicting none (1.04 against 0.54 J/m²). The dipole is unchecked. Where two metals' barriers were calculated to differ by 0.65 eV or more, the measured difference was typically a third of that, so a ranking of metals is the calculation's, and may not hold in real contacts. The 25 electron barriers that were calculated at 0.6 eV or less, with 1.5 eV or more for holes, were 0.5 eV too low on average. About a fifth of the library was added after this comparison: most of its magnets, ordered alloys and semimetals, every crystal of over 24 atoms, and those with Pr, Nd or a noble gas. Eleven electron barriers with those metals, seven of them Cr's, were then 0.77 eV off, or 0.43 without Cr on BN, which was 2.2 eV too low. Three more were stopped unfinished.", "properties": {"electron barrier": {"bar": "missed, with an error in a change of substrate of 0.63 eV, against a bar of 0.40 and 1.31 for predicting no change", "least_change_taken_as_resolved": "0.65 eV"}, "hole barrier": {"bar": "missed, with an error in a change of substrate of 0.80 eV, against a bar of 0.40 and 1.71 for predicting no change", "least_change_taken_as_resolved": "0.8 eV"}}, "failed": {"a barrier's change between two metals on one substrate": "an error of 0.44 eV, against a bar of 0.40 and 0.38 for predicting no change", "work of separation": "an error in a change of 1.04 J/m², against a bar of 0.45 and 0.54 for predicting no change"}}, "known_limit": "Against measurements of liquid metals on crystals with a gap, this method's works of separation did worse than predicting no change. They are those of ideal, clean faces, and can be many times the measured ones, above all on diamond, SiC and nitrides. Our DFT code often warns that a k-mesh, which is shifted off Γ, lacks the crystal's symmetry. For 107 bulk crystals with that warning, the HSE06 gaps were within 0.1 eV of VASP's. Its effect on the slabs is untested.", "warnings": ["Spin–orbit coupling may close or invert As₂Te₃'s gap, which these edges don't allow for, so they may be out by a few tenths of an eV.", "Nothing tests how far the two crystals would react in time, or whether this interface could be grown. Other faces, endings or oxygen contents can give very different values."], "caution": "Some of these results are doubtful; see the notes after them.", "substrate": {"formula": "As2Te3", "space_group": "C2/m", "lattice_lengths_A": [14.653, 4.022, 10.022], "face": "(100)", "cells_in_the_ending": 1, "outer_planes_before_relaxing": "Te, AsTe at 1.3 Å, AsTe at 2.6 Å", "on_the_relaxed_bare_face": "each element's outermost atom lies at a depth of 0.0 Å for Te and 1.2 Å for As", "hse06_gap_eV": 0.67, "r2scan_rvv10_gap_without_spin_orbit_coupling_eV": 0.57, "spin_orbit_coupling_included": true, "bare_ionisation_energy_eV": 4.88, "bare_electron_affinity_eV": 4.22}, "film": {"formula": "Ti2AlC", "space_group": "P6_3/mmc", "lattice_lengths_A": [3.052, 3.052, 13.682], "face": "(0001)", "cells_in_the_ending": 1, "outer_planes_before_relaxing": "Ti, C at 1.1 Å, Ti at 2.3 Å", "on_the_relaxed_bare_face": "each element's outermost atom lies at a depth of 0.0 Å for Ti, 1.1 Å for C and 4.6 Å for Al", "note": "The lattice lengths are the unstrained crystal's, and the bare levels the strained film's.", "bare_work_function_eV": 4.82}, "fit": "10 cells of Ti₂AlC(0001) on 2 of As₂Te₃(100), with [5-4-10] along [010], in 80.6 Å² and 160 atoms; the film is strained by +2.9% and −2.9% in the plane and +0.1% along its normal", "values": {"electron_barrier_eV": 0.56, "hole_barrier_eV": 0.1, "work_of_separation_J_per_m2": 3.32, "shortest_distance_across_A": 2.52, "interface_dipole_eV": 0.04}, "standard_errors": {}, "definitions": {"electron_barrier_eV": "The substrate's conduction edge less the Fermi level.", "hole_barrier_eV": "The Fermi level less the substrate's valence edge.", "work_of_separation_J_per_m2": "The energy to part the interface into two relaxed slabs, with the film still strained.", "shortest_distance_across_A": "The shortest distance between an atom of the substrate and one of the film.", "interface_dipole_eV": "How far joining raises the film's levels against the substrate's, from where a common vacuum level puts them."}, "search": ["the learned potential PET-MAD, with D3's dispersion, relaxed 32 placings of 2 pairs of endings, and has a work of separation of 3.42 J/m² for this one", "As₂Te₃ ends, before relaxing and in one cell of its face, in Te, AsTe at 1.3 Å, AsTe at 2.6 Å", "Ti₂AlC ends, before relaxing and in one cell of its face, in Ti, C at 1.1 Å, Ti at 2.3 Å"], "other_endings": [], "bonding": "shortest distance across 2.52 Å (Ti–As, the film's atom first); contacts within 1.17 times their covalent radii and 0.7 Å of both atoms' shortest: Ti–As 7.4 per nm² at 2.52–2.92 Å, Ti–Te 14.9 per nm² at 2.67–2.89 Å", "structure": {"cell_A": [[-8.043, 0.0, 0.0], [-4.022, -10.022, 0.0], [0.0, 0.0, 56.0]], "symbols": "Te As Te As Te Te As Te As Te Te As Te As Te Te As Te As Te Te As Te As Te Te As Te As Te Te As Te As Te Te As Te As Te Te As Te As Te Te As Te As Te Te As Te As Te Te As Te As Te Te As Te As Te Te As Te As Te Te As Te As Te Te As Te As Te Al Ti C Ti Al Ti C Ti Al Ti C Ti Al Ti C Ti Al Ti C Ti Al Ti C Ti Al Ti C Ti Al Ti C Ti Al Ti C Ti Al Ti C Ti Al Ti C Ti Al Ti C Ti Al Ti C Ti Al Ti C Ti Al Ti C Ti Al Ti C Ti Al Ti C Ti Al Ti C Ti Al Ti C Ti Al Ti C Ti", "substrate_atoms": 80, "positions_from_the_learned_potential_A": [[-6.03, -4.89, 7.05], [-8.04, -3.52, 8.25], [-4.03, -8.19, 8.47], [-6.04, -6.54, 9.59], [-6.04, -1.24, 9.9], [-4.02, -4.66, 10.62], [-8.05, -9.42, 10.93], [-6.04, -7.76, 12.05], [-6.03, -2.47, 12.22], [-8.04, -1.06, 13.43], [-4.02, -5.41, 14.42], [-6.03, -4.0, 15.63], [-6.03, -8.72, 15.8], [-4.02, -7.07, 16.91], [-4.02, -1.84, 17.18], [-6.03, -5.22, 17.97], [-6.03, -10.01, 18.24], [-4.02, -8.36, 19.35], [-4.02, -3.06, 19.53], [-6.03, -1.66, 20.73], [-6.03, -6.0, 21.72], [-8.04, -4.59, 22.93], [-4.02, -9.32, 23.11], [-6.03, -7.67, 24.22], [-6.03, -2.43, 24.49], [-4.02, -5.81, 25.27], [-8.04, -0.58, 25.54], [-6.03, -8.95, 26.65], [-6.03, -3.65, 26.83], [-8.04, -2.25, 28.04], [-4.02, -6.59, 29.03], [-6.03, -5.34, 30.26], [-1.98, -0.07, 30.12], [-3.89, -8.14, 31.2], [-4.04, -2.62, 32.36], [-6.02, -6.57, 32.59], [-5.18, -0.32, 32.73], [-7.6, -0.52, 35.39], [-3.54, -7.69, 35.59], [-6.29, -3.73, 35.48], [-2.01, -4.89, 7.05], [-4.02, -3.52, 8.25], [-8.05, -8.19, 8.47], [-10.06, -6.54, 9.59], [-2.02, -1.24, 9.9], [-8.05, -4.66, 10.62], [-4.03, -9.42, 10.93], [-10.06, -7.76, 12.05], [-2.01, -2.47, 12.22], [-4.02, -1.06, 13.43], [-8.04, -5.41, 14.42], [-2.01, -4.0, 15.63], [-10.05, -8.72, 15.8], [-8.04, -7.07, 16.91], [-8.04, -1.84, 17.18], [-10.05, -5.22, 17.97], [-10.05, -10.01, 18.24], [-8.04, -8.36, 19.35], [-8.04, -3.06, 19.53], [-2.01, -1.66, 20.73], [-10.05, -6.0, 21.72], [-4.02, -4.59, 22.93], [-8.04, -9.32, 23.11], [-10.05, -7.67, 24.22], [-2.01, -2.43, 24.49], [-8.04, -5.81, 25.27], [-4.02, -0.58, 25.54], [-10.05, -8.95, 26.65], [-2.01, -3.65, 26.83], [-4.02, -2.25, 28.04], [-8.04, -6.59, 29.03], [-9.64, -5.06, 30.58], [-10.05, -9.98, 30.24], [-7.95, -8.53, 31.41], [-8.09, -3.46, 32.13], [-10.01, -6.72, 32.6], [-1.7, -1.43, 32.37], [-7.29, -9.9, 35.46], [-8.05, -6.58, 35.65], [-2.69, -4.33, 35.44], [-2.76, -4.49, 48.95], [-1.68, -3.13, 46.71], [-9.05, -4.79, 45.55], [-2.75, -4.45, 44.41], [-1.67, -3.1, 42.16], [-2.75, -4.47, 39.88], [-9.06, -4.8, 38.72], [-1.68, -3.14, 37.62], [-5.17, -2.49, 48.95], [-4.1, -1.13, 46.71], [-3.42, -2.79, 45.55], [-5.16, -2.45, 44.41], [-4.08, -1.1, 42.16], [-5.15, -2.45, 39.91], [-3.41, -2.8, 38.74], [-4.09, -1.13, 37.65], [-7.99, -3.49, 48.95], [-6.91, -2.13, 46.71], [-6.24, -3.79, 45.55], [-7.98, -3.45, 44.41], [-6.9, -2.1, 42.16], [-7.99, -3.44, 39.9], [-6.23, -3.79, 38.82], [-6.91, -2.11, 37.63], [-8.79, -9.51, 48.95], [-7.72, -8.14, 46.71], [-7.04, -9.8, 45.55], [-8.78, -9.46, 44.41], [-7.7, -8.11, 42.16], [-8.79, -9.46, 39.91], [-7.05, -9.82, 38.81], [-7.72, -8.12, 37.62], [-7.59, -0.49, 48.95], [-10.53, -9.14, 46.71], [-5.84, -0.78, 45.55], [-7.58, -0.44, 44.41], [-10.52, -9.11, 42.16], [-7.58, -0.43, 39.9], [-5.83, -0.77, 38.74], [-10.55, -9.12, 37.6], [-2.36, -1.49, 48.95], [-1.28, -0.12, 46.71], [-8.65, -1.79, 45.55], [-2.35, -1.45, 44.41], [-1.27, -0.09, 42.16], [-2.34, -1.46, 39.9], [-8.65, -1.77, 38.74], [-1.3, -0.1, 37.57], [-3.16, -7.5, 48.95], [-10.13, -6.14, 46.71], [-9.45, -7.8, 45.55], [-3.15, -7.46, 44.41], [-10.12, -6.11, 42.16], [-3.15, -7.45, 39.89], [-9.46, -7.8, 38.74], [-10.1, -6.17, 37.51], [-5.98, -8.5, 48.95], [-4.9, -7.14, 46.71], [-4.23, -8.8, 45.55], [-5.97, -8.46, 44.41], [-4.89, -7.11, 42.16], [-5.97, -8.47, 39.91], [-4.23, -8.8, 38.75], [-4.92, -7.15, 37.63], [-5.58, -5.5, 48.95], [-4.5, -4.13, 46.71], [-3.82, -5.8, 45.55], [-5.56, -5.46, 44.41], [-4.49, -4.1, 42.16], [-5.55, -5.46, 39.91], [-3.82, -5.81, 38.71], [-4.5, -4.13, 37.6], [-8.39, -6.5, 48.95], [-7.31, -5.13, 46.71], [-6.64, -6.8, 45.55], [-8.38, -6.46, 44.41], [-7.3, -5.1, 42.16], [-8.39, -6.45, 39.91], [-6.65, -6.8, 38.8], [-7.3, -5.15, 37.62]], "relaxed_positions_A": [[-6.03, -4.89, 7.05], [-8.04, -3.52, 8.25], [-4.03, -8.19, 8.47], [-6.04, -6.54, 9.59], [-6.04, -1.24, 9.9], [-4.02, -4.66, 10.62], [-8.05, -9.42, 10.93], [-6.04, -7.76, 12.05], [-6.03, -2.47, 12.22], [-8.04, -1.06, 13.43], [-4.02, -5.41, 14.42], [-6.03, -4.0, 15.63], [-6.03, -8.72, 15.8], [-4.02, -7.07, 16.91], [-4.02, -1.84, 17.18], [-6.03, -5.22, 17.97], [-6.03, -10.01, 18.24], [-4.02, -8.36, 19.35], [-4.02, -3.06, 19.53], [-6.03, -1.66, 20.73], [-6.03, -6.0, 21.72], [-8.04, -4.59, 22.93], [-4.02, -9.32, 23.11], [-6.03, -7.67, 24.22], [-6.03, -2.43, 24.49], [-4.02, -5.81, 25.27], [-8.04, -0.58, 25.54], [-6.03, -8.95, 26.65], [-6.03, -3.65, 26.83], [-8.04, -2.25, 28.04], [-4.02, -6.59, 29.03], [-6.05, -5.33, 30.27], [-2.0, -0.06, 30.07], [-3.91, -8.08, 31.2], [-4.01, -2.6, 32.32], [-6.04, -6.55, 32.58], [-5.23, -0.34, 32.69], [-7.58, -0.55, 35.43], [-3.58, -7.76, 35.62], [-6.29, -3.78, 35.51], [-2.01, -4.89, 7.05], [-4.02, -3.52, 8.25], [-8.05, -8.19, 8.47], [-10.06, -6.54, 9.59], [-2.02, -1.24, 9.9], [-8.05, -4.66, 10.62], [-4.03, -9.42, 10.93], [-10.06, -7.76, 12.05], [-2.01, -2.47, 12.22], [-4.02, -1.06, 13.43], [-8.04, -5.41, 14.42], [-2.01, -4.0, 15.63], [-10.05, -8.72, 15.8], [-8.04, -7.07, 16.91], [-8.04, -1.84, 17.18], [-10.05, -5.22, 17.97], [-10.05, -10.01, 18.24], [-8.04, -8.36, 19.35], [-8.04, -3.06, 19.53], [-2.01, -1.66, 20.73], [-10.05, -6.0, 21.72], [-4.02, -4.59, 22.93], [-8.04, -9.32, 23.11], [-10.05, -7.67, 24.22], [-2.01, -2.43, 24.49], [-8.04, -5.81, 25.27], [-4.02, -0.58, 25.54], [-10.05, -8.95, 26.65], [-2.01, -3.65, 26.83], [-4.02, -2.25, 28.04], [-8.04, -6.59, 29.03], [-9.68, -5.06, 30.54], [-10.11, -9.96, 30.21], [-7.98, -8.56, 31.38], [-8.1, -3.45, 32.09], [-10.04, -6.67, 32.57], [-1.69, -1.41, 32.33], [-7.25, -9.84, 35.5], [-8.14, -6.58, 35.7], [-2.75, -4.27, 35.47], [-2.74, -4.48, 48.98], [-1.66, -3.11, 46.75], [-9.03, -4.77, 45.59], [-2.73, -4.43, 44.44], [-1.65, -3.08, 42.19], [-2.74, -4.48, 39.92], [-9.05, -4.8, 38.74], [-1.67, -3.15, 37.64], [-5.15, -2.47, 48.98], [-4.08, -1.11, 46.75], [-3.4, -2.77, 45.59], [-5.14, -2.43, 44.44], [-4.06, -1.08, 42.19], [-5.14, -2.45, 39.93], [-3.39, -2.82, 38.76], [-4.08, -1.14, 37.66], [-7.97, -3.47, 48.98], [-6.89, -2.11, 46.75], [-6.22, -3.77, 45.59], [-7.96, -3.43, 44.44], [-6.88, -2.08, 42.19], [-7.97, -3.46, 39.92], [-6.22, -3.79, 38.83], [-6.9, -2.12, 37.65], [-8.77, -9.49, 48.98], [-7.7, -8.12, 46.75], [-7.02, -9.79, 45.59], [-8.76, -9.45, 44.44], [-7.68, -8.09, 42.19], [-8.77, -9.47, 39.93], [-7.03, -9.83, 38.81], [-7.71, -8.12, 37.65], [-7.57, -0.47, 48.98], [-10.51, -9.12, 46.75], [-5.81, -0.77, 45.59], [-7.56, -0.43, 44.44], [-10.5, -9.09, 42.19], [-7.56, -0.44, 39.92], [-5.82, -0.78, 38.76], [-10.52, -9.13, 37.62], [-2.34, -1.47, 48.98], [-1.26, -0.1, 46.75], [-8.63, -1.77, 45.59], [-2.33, -1.43, 44.44], [-1.25, -0.07, 42.19], [-2.32, -1.46, 39.92], [-8.64, -1.76, 38.75], [-1.28, -0.09, 37.6], [-3.14, -7.48, 48.98], [-10.11, -6.12, 46.75], [-9.43, -7.78, 45.59], [-3.13, -7.44, 44.44], [-10.1, -6.09, 42.19], [-3.13, -7.45, 39.92], [-9.44, -7.8, 38.76], [-10.08, -6.17, 37.53], [-5.96, -8.49, 48.98], [-4.88, -7.12, 46.75], [-4.21, -8.78, 45.59], [-5.95, -8.44, 44.44], [-4.87, -7.09, 42.19], [-5.96, -8.47, 39.94], [-4.21, -8.8, 38.78], [-4.91, -7.14, 37.66], [-5.55, -5.48, 48.98], [-4.48, -4.11, 46.75], [-3.8, -5.78, 45.59], [-5.54, -5.44, 44.44], [-4.47, -4.08, 42.19], [-5.55, -5.46, 39.94], [-3.81, -5.81, 38.74], [-4.49, -4.14, 37.62], [-8.37, -6.48, 48.98], [-7.29, -5.12, 46.75], [-6.62, -6.78, 45.59], [-8.36, -6.44, 44.44], [-7.28, -5.09, 42.19], [-8.39, -6.45, 39.94], [-6.64, -6.8, 38.83], [-7.29, -5.17, 37.65]], "largest_force_eV_per_A": 0.078}, "notes_on_the_results": {"warnings": ["The joined cell has rearranged, moving an atom of As in As₂Te₃ by 3.8 Å, and another search could end elsewhere.", "The crystals have begun to react or mix, and the values include that. These atoms have lost at least half of their shortest bonds to their own crystal, and are bonded to the other: 3 Te of As₂Te₃ (from As to Ti) and 1 As of As₂Te₃ (from Te to Ti)."]}, "run_times": ["structure search with the learned potential PET-MAD and D3 (160 atoms): 224 s on 16 vCPUs (Intel Xeon).", "r²SCAN+rVV10 potentials and edges of a bulk crystal in our DFT code (10 atoms): 6 s on 16 vCPUs (AMD EPYC).", "HSE06 band edges of a bulk crystal in our DFT code (10 atoms): 19 s on 16 vCPUs (AMD EPYC).", "r²SCAN+rVV10 relaxation of a slab in our DFT code, 3 runs (80 to 160 atoms): 63 to 328 s each on 16 vCPUs (AMD EPYC, Intel Xeon).", "r²SCAN+rVV10 single point of a slab in our DFT code, 3 runs (80 to 160 atoms): 74 to 547 s each on 16 vCPUs (AMD EPYC, Intel Xeon)."]}